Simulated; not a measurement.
{"formula": "RhIn5", "space_group": "I4/mcm", "property": "orbital make-up of the electronic states", "method": {"name": "r²SCAN, with Löwdin's projections of the states", "program": "our DFT code", "known_error": "In our tests on 61 crystals, our DFT code and VASP agreed within 0.05 eV on a centre and 1 point on a share nine times in ten, but another choice of orbitals often changes a share by 10 to 60% of itself, and typically moves a centre by 0.1 eV, or by 0.3 for an early metal's d and 0.7 for a metal's p."}, "notes": ["Our DFT code projects the states on free atoms' orbitals, made orthogonal by Löwdin's method, and our own script averages over energy, so counts and shares are approximate.", "A shell's centre is the mean energy of the middle 80% of its filled states, over all its element's atoms, and its marks are the means around their 10% and 90% points. Its count includes its share of the bonds, so a formally empty shell has one too.", "Energies are from the Fermi level, and states are counted down to −12 eV, or −17 for In 5s and In 5p. A shell may have gaps between its marks, so its centre is a mean and needn't be a level. Weight in a distant band can pull a mark far out, and the centre too.", "Densities of states are of both spins, and are converged to about 5%, except beside narrow peaks and in dips. Those at the Fermi level are averaged over about 0.1 eV, so beside a steep edge they take in its tail.", "The rest of the states lies in shells that aren't named, such as most elements' outer s, or in no orbital, as between the atoms. Most metals' empty p shells aren't projected on, so their neighbours' counts and shares take in part of that weight.", "These states are calculated without spin–orbit coupling, which would split In 5p."], "caution": "The crystal's structure or ground state is in some doubt; see the notes after the results.", "structure": {"cell": {"a": 7.085, "c": 10.769}, "sites": [["Rh", "4a", 0, 0, 0.25], ["In", "4c", 0, 0, 0], ["In", "16l", 0.153, 0.653, 0.1437]], "relaxed_in": "r²SCAN", "starting_structure": "a guess, made by putting other elements into another crystal's structure, and relaxing or resizing it with learned potentials"}, "values": {"filled_shells": {"Rh 4d": {"electrons_per_atom": 8.5, "centre_eV": -2.39, "lower_mark_eV": -4.0, "upper_mark_eV": -1.1}, "In 5s": {"electrons_per_atom": 1.1, "centre_eV": -5.4, "lower_mark_eV": -8.9, "upper_mark_eV": -1.2}, "In 5p": {"electrons_per_atom": 1.9, "centre_eV": -3.51, "lower_mark_eV": -7.8, "upper_mark_eV": -0.6}}, "states_at_the_fermi_level_per_eV_per_atom": 0.39, "mean_states_per_eV_per_atom_in_ranges_from_the_fermi_level": {"−1.5 to 0 eV": 0.54, "−0.3 to 0 eV": 0.39, "0 to 0.3 eV": 0.38, "0 to 1.5 eV": 0.3}, "shares_at_the_fermi_level_percent": {"In 5p": 61, "In 5s": 21, "Rh 4d": 15, "the rest": 4}, "states_at_the_fermi_level_per_eV_per_atom_of_its_element": {"Rh 4d": 0.35, "In 5s": 0.097, "In 5p": 0.29}}, "ground_state": {"method": "r²SCAN", "program": "our DFT code", "energy_above_hull_meV_per_atom": 13, "magnetic_order": "none"}, "notes_on_the_results": {"notes": ["Within 1.5 eV of the Fermi level the density of states, per eV and atom and averaged over about 0.1 eV, is highest (0.75) at −1.35 eV. Within 1.5 eV of the Fermi level it is lowest (0.16) at +0.60 eV.", "The remaining notes are on the crystal's structure and ground state.", "Learned potentials relaxed some other structures of this formula and put them higher, and DFT didn't calculate them, so one may still be lower."]}, "run_times": {"this_property": ["Our DFT code, r²SCAN single point with density of states (12 atoms, 7×7×7 k-mesh, 12×12×12 k-mesh for the density of states): 27 s on 16 vCPUs (AMD EPYC)."]}}